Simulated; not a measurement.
{"formula": "Hf4IrAu", "space_group": "P4/mmm", "property": "orbital make-up of the electronic states", "method": {"name": "r²SCAN, with Löwdin's projections of the states", "program": "our DFT code", "known_error": "In our tests on 61 crystals, our DFT code and VASP agreed within 0.05 eV on a centre and 1 point on a share nine times in ten, but another choice of orbitals often changes a share by 10 to 60% of itself, and typically moves a centre by 0.1 eV, or by 0.3 for an early metal's d and 0.7 for a metal's p."}, "notes": ["Our DFT code projects the states on free atoms' orbitals, made orthogonal by Löwdin's method, and our own script averages over energy, so counts and shares are approximate.", "A shell's centre is the mean energy of the middle 80% of its filled states, over all its element's atoms, and its marks are the means around their 10% and 90% points. Its count includes its share of the bonds, so a formally empty shell has one too.", "Energies are from the Fermi level, and states are counted down to −12 eV, or −17 for Hf 5d. A shell may have gaps between its marks, so its centre is a mean and needn't be a level. Weight in a distant band can pull a mark far out, and the centre too.", "Densities of states are of both spins, and are converged to about 5%, except beside narrow peaks and in dips. Those at the Fermi level are averaged over about 0.1 eV, so beside a steep edge they take in its tail.", "The rest of the states lies in shells that aren't named, such as most elements' outer s, or in no orbital, as between the atoms. Most metals' empty p shells aren't projected on, so their neighbours' counts and shares take in part of that weight.", "These states are calculated without spin–orbit coupling, which would split Au 5d, Hf 5d and Ir 5d."], "structure": {"cell": {"a": 3.237, "c": 11.183}, "sites": [["Hf", "2g", 0, 0, 0.3315], ["Hf", "2h", 0.5, 0.5, 0.1491], ["Ir", "1a", 0, 0, 0], ["Au", "1d", 0.5, 0.5, 0.5]], "relaxed_in": "r²SCAN", "starting_structure": "a guess, made by putting other elements into a structure that a learned potential had relaxed, and scaling its cell"}, "values": {"filled_shells": {"Hf 5d": {"electrons_per_atom": 3.0, "centre_eV": -2.03, "lower_mark_eV": -5.1, "upper_mark_eV": -0.5}, "Ir 5d": {"electrons_per_atom": 8.0, "centre_eV": -3.49, "lower_mark_eV": -4.8, "upper_mark_eV": -1.6}, "Au 5d": {"electrons_per_atom": 9.5, "centre_eV": -5.33, "lower_mark_eV": -6.1, "upper_mark_eV": -3.8}}, "states_at_the_fermi_level_per_eV_per_atom": 0.5, "mean_states_per_eV_per_atom_in_ranges_from_the_fermi_level": {"−1.5 to 0 eV": 0.9, "−0.3 to 0 eV": 0.47, "0 to 0.3 eV": 0.51, "0 to 1.5 eV": 0.66}, "shares_at_the_fermi_level_percent": {"Hf 5d": 54, "Ir 5d": 21, "Au 5d": 3, "the rest": 22}, "states_at_the_fermi_level_per_eV_per_atom_of_its_element": {"Hf 5d": 0.4, "Ir 5d": 0.64, "Au 5d": 0.076}}, "ground_state": {"method": "r²SCAN", "program": "our DFT code", "energy_above_hull_meV_per_atom": 50, "magnetic_order": "none"}, "notes_on_the_results": {"notes": ["Within 1.5 eV of the Fermi level the density of states, per eV and atom and averaged over about 0.1 eV, is highest (1.98) at −0.75 eV. It stays above half of that from −1.13 to −0.53 eV. Within 1.5 eV of the Fermi level it is lowest (0.38) at −1.45 eV."]}, "run_times": {"this_property": ["Our DFT code, r²SCAN single point with density of states (6 atoms, 484 k-points, 2,400-point k-mesh for the density of states): 47 s on 4 vCPUs (AMD EPYC)."]}}